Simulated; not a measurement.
{"series": "Paramagnetic pairs with Na on a site of Mg in rock-salt MgO, at the charge 0", "what_changes": "its partner (a small v is a vacancy)", "about": "These values are gathered from the members' own records, and the series may have further members that aren't given here. A pair of members is compared in the methods that have both. The methods disagree on it if two put it in opposite orders, each by more than any stated margin, and it's otherwise too close to tell if one is within that margin. Signs are counted likewise. A percentage is null where the mean size is within the margin. Agreement between methods doesn't show that they're right.", "quantities": [{"quantity": "the principal hyperfine coupling of ²⁵Mg, for the shell and along the axis where it's largest in HSE06, in MHz", "methods_and_checks": ["These are calculated by DFT in VASP, in HSE06, a dielectric-dependent PBE0, r²SCAN and PBEsol, all at HSE06's static structure, with no spin–orbit coupling. Even in the hybrids, a small isotropic part can be off by tens of per cent or more for that reason, as each record's tests on radicals show. Each cell has one k-point. For the same spin density a coupling goes as 1/S. Against measured couplings, HSE06's median error in size was 7% for nuclei other than transition-metal guests' own, which passed our check, and 39% for those, which missed it: d³ and d⁵ ions were too small, and the d⁷ and d⁸ ions of Co, Ni and Cu too large."], "members": [{"member": "Li_Mg, S = 1", "HSE06": 2.95, "DD-PBE0": 2.92, "r²SCAN": 2.28, "PBEsol": 1.59}, {"member": "N_O, S = 1", "HSE06": 2.26, "DD-PBE0": 2.13, "r²SCAN": 2.34, "PBEsol": 2.1}, {"member": "Na_Mg, S = 1", "HSE06": 2.87, "DD-PBE0": 3.02, "r²SCAN": 1.97}, {"member": "Ti_Mg, S = 1/2", "note": "the PAW file's error in its metal's a is large", "HSE06": -0.78, "DD-PBE0": -0.69, "r²SCAN": -0.82, "PBEsol": -1.32}, {"member": "v_Mg, S = 3/2", "HSE06": 2.23, "DD-PBE0": 2.13, "r²SCAN": 1.69, "PBEsol": 1.07}, {"member": "v_O, S = 1/2", "HSE06": -19.6, "DD-PBE0": -19.4, "r²SCAN": -18.8, "PBEsol": -20.5}]}, {"quantity": "the principal hyperfine coupling of ¹⁷O, for the shell and along the axis where it's largest in HSE06, in MHz", "methods_and_checks": ["These are calculated by DFT in VASP, in HSE06, a dielectric-dependent PBE0, r²SCAN and PBEsol, all at HSE06's static structure, with no spin–orbit coupling. Even in the hybrids, a small isotropic part can be off by tens of per cent or more for that reason, as each record's tests on radicals show. Each cell has one k-point. For the same spin density a coupling goes as 1/S. Against measured couplings, HSE06's median error in size was 7% for nuclei other than transition-metal guests' own, which passed our check, and 39% for those, which missed it: d³ and d⁵ ions were too small, and the d⁷ and d⁸ ions of Co, Ni and Cu too large."], "members": [{"member": "Li_Mg, S = 1", "HSE06": -126.0, "DD-PBE0": -138.0, "r²SCAN": -114.0, "PBEsol": -62.1}, {"member": "N_O, S = 1", "HSE06": -13.8, "DD-PBE0": -13.4, "r²SCAN": -16.3, "PBEsol": -13.8}, {"member": "Na_Mg, S = 1", "HSE06": -118.0, "DD-PBE0": -131.0, "r²SCAN": -106.0}, {"member": "Ti_Mg, S = 1/2", "note": "the PAW file's error in its metal's a is large", "HSE06": -6.85, "DD-PBE0": -6.89, "r²SCAN": -10.6, "PBEsol": -6.5}, {"member": "v_Mg, S = 3/2", "HSE06": -92.3, "DD-PBE0": -98.7, "r²SCAN": -93.0, "PBEsol": -53.0}, {"member": "v_O, S = 1/2", "HSE06": -24.4, "DD-PBE0": -24.6, "r²SCAN": -26.1, "PBEsol": -24.2}]}]}